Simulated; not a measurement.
{"material": "amorphous Si₅₆Ta₄₄ oxide", "family": "silicate, aluminate and oxynitride glasses", "design": {"Al": 0, "Mg": 0, "Sr": 0, "La": 0, "Y": 0, "Sc": 0, "Ta": 44, "Ti": 0, "nitrogen": 0}, "nominal_atomic_percent": {"Si": 17.39, "Ta": 13.66, "O": 68.94}, "method": "One small cell of this glass, which a learned potential quenched from the melt. r²SCAN in the DFT code relaxed the atoms without spin, in a cell whose volume the potential had set, and HSE06 was run on the result. A gap lies between a cell's highest filled and lowest empty levels at Γ, so tail and defect states count. The formation energy is from the elements' crystals and O₂ and N₂ molecules, with no correction. The quench is many orders of magnitude faster than any real melt's, and the glass has no hydrogen or pores, so a deposited film may be denser or lighter. This composition may crystallise or unmix when it is really melted.", "check_against_measurements": "None of these values has been checked against measurements.", "atoms_in_the_cell": {"O": 53, "Si": 14, "Ta": 10}, "shows_crystalline_order": false, "formation_energy_ev_per_atom": -2.922, "r2scan_gap_ev": 4.098, "hse06_gap_ev": 5.209, "relaxation": {"converged": true, "steps": 7, "energy_change_ev": -0.215, "largest_force_left_ev_per_angstrom": 0.03}, "structure_from_the_learned_potential": {"cubic_cell_side_angstrom": 10.697, "positions_angstrom": {"O": [[10.109, 10.273, 4.843], [9.062, 0.742, 8.882], [6.14, 5.596, 6.695], [2.141, 9.743, 0.758], [4.742, 9.511, 0.321], [5.345, 6.459, 8.979], [2.986, 7.311, 9.533], [0.552, 7.957, 10.118], [1.095, 5.643, 2.221], [0.645, 8.233, 2.635], [7.64, 4.575, 9.232], [0.397, 4.858, 4.572], [0.368, 2.945, 0.791], [9.224, 6.429, 3.248], [5.683, 10.444, 4.236], [7.092, 6.17, 0.736], [3.185, 3.778, 1.21], [1.151, 6.867, 7.717], [3.762, 1.012, 1.461], [6.044, 2.876, 1.479], [2.389, 3.138, 7.277], [7.825, 8.951, 4.855], [4.024, 5.14, 4.601], [5.54, 1.193, 10.014], [10.333, 0.111, 0.609], [3.641, 7.02, 6.992], [10.098, 7.647, 5.34], [1.864, 7.213, 5.063], [9.249, 8.225, 0.992], [6.816, 10.643, 7.888], [8.027, 4.35, 2.295], [2.1, 9.177, 7.005], [5.398, 4.146, 10.249], [4.686, 8.976, 8.34], [8.501, 2.715, 0.111], [4.708, 8.117, 4.827], [8.535, 1.141, 6.238], [3.635, 0.808, 7.543], [8.081, 0.576, 3.629], [1.207, 0.946, 6.638], [1.242, 5.409, 9.991], [8.588, 4.39, 4.894], [0.479, 2.247, 8.893], [9.067, 9.419, 7.115], [6.955, 9.095, 2.392], [10.035, 2.274, 4.321], [3.323, 2.479, 9.591], [5.011, 3.227, 7.696], [3.244, 10.453, 5.144], [3.734, 9.41, 2.781], [7.132, 8.993, 10.084], [6.688, 6.011, 3.952], [10.505, 3.316, 6.612]], "Si": [[3.612, 10.087, 1.324], [8.383, 0.153, 7.545], [8.117, 5.301, 3.605], [4.195, 7.452, 8.491], [10.075, 3.735, 5.098], [4.304, 9.586, 4.268], [9.313, 9.008, 5.55], [1.437, 6.883, 9.316], [3.646, 2.4, 8.015], [0.924, 2.413, 7.342], [2.541, 10.692, 6.587], [2.109, 7.585, 6.596], [7.14, 9.948, 3.77], [9.219, 0.947, 4.753]], "Ta": [[6.002, 4.746, 8.424], [5.212, 6.275, 5.151], [0.382, 9.046, 0.968], [7.468, 7.988, 0.936], [9.989, 1.692, 10.284], [7.216, 4.101, 0.577], [5.752, 10.129, 9.412], [0.374, 6.691, 3.883], [4.481, 2.467, 0.459], [1.475, 4.427, 0.909]]}}, "structure_relaxed_by_dft": {"cubic_cell_side_angstrom": 10.697, "positions_angstrom": {"O": [[10.103, 10.266, 4.806], [9.096, 0.757, 8.852], [6.11, 5.522, 6.656], [2.112, 9.733, 0.821], [4.697, 9.515, 0.295], [5.342, 6.45, 8.982], [2.985, 7.364, 9.539], [0.544, 7.9, 10.162], [1.079, 5.621, 2.206], [0.604, 8.224, 2.621], [7.641, 4.585, 9.207], [0.379, 4.851, 4.568], [0.34, 2.957, 0.769], [9.249, 6.394, 3.286], [5.677, 10.484, 4.237], [7.061, 6.191, 0.721], [3.184, 3.775, 1.271], [1.143, 6.876, 7.736], [3.768, 1.001, 1.451], [6.066, 2.914, 1.495], [2.392, 3.146, 7.296], [7.821, 8.973, 4.871], [4.039, 5.239, 4.559], [5.532, 1.18, 10.076], [10.313, 0.113, 0.588], [3.639, 7.0, 7.007], [10.115, 7.661, 5.314], [1.849, 7.191, 5.082], [9.213, 8.236, 1.027], [6.855, 10.644, 7.924], [8.082, 4.377, 2.234], [2.107, 9.179, 7.009], [5.427, 4.119, 10.238], [4.715, 8.974, 8.334], [8.463, 2.684, 0.074], [4.704, 8.158, 4.848], [8.535, 1.121, 6.198], [3.612, 0.814, 7.575], [8.07, 0.566, 3.589], [1.202, 0.951, 6.648], [1.337, 5.379, 9.984], [8.575, 4.348, 4.873], [0.485, 2.267, 8.899], [9.104, 9.427, 7.104], [6.897, 9.034, 2.434], [10.034, 2.262, 4.292], [3.336, 2.5, 9.62], [5.03, 3.197, 7.738], [3.238, 10.489, 5.149], [3.733, 9.414, 2.796], [7.13, 9.038, 10.129], [6.704, 5.992, 3.908], [10.505, 3.305, 6.595]], "Si": [[3.612, 10.082, 1.34], [8.406, 0.151, 7.516], [8.119, 5.269, 3.595], [4.205, 7.46, 8.491], [10.062, 3.705, 5.082], [4.304, 9.619, 4.288], [9.324, 9.012, 5.538], [1.463, 6.864, 9.325], [3.646, 2.411, 8.037], [0.935, 2.425, 7.342], [2.541, 0.003, 6.594], [2.111, 7.583, 6.611], [7.121, 9.951, 3.779], [9.213, 0.934, 4.707]], "Ta": [[5.999, 4.748, 8.404], [5.253, 6.313, 5.125], [0.367, 9.038, 0.957], [7.443, 7.996, 0.958], [9.98, 1.699, 10.273], [7.221, 4.109, 0.549], [5.754, 10.145, 9.414], [0.371, 6.668, 3.882], [4.478, 2.484, 0.493], [1.486, 4.406, 0.911]]}}, "run_times": ["a learned potential's quench at 7 K/ps in LAMMPS, 4 melts to a run, 4 runs (396 to 403 atoms): 2,797 to 3,153 s each on 4 vCPUs (AMD EPYC).", "a learned potential's quench of 6 small cells in LAMMPS (77 atoms): 204 s on 4 vCPUs (AMD EPYC).", "r²SCAN relaxation, 6 runs (77 to 84 atoms): 29 to 90 s each on 16 vCPUs (AMD EPYC, Intel Xeon).", "r²SCAN single point, 6 runs (77 to 84 atoms): 6 to 15 s each on 16 vCPUs (Intel Xeon).", "HSE06 single point, 6 runs (77 to 84 atoms): 13 to 39 s each on 16 vCPUs (AMD EPYC, Intel Xeon)."]}